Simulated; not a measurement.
{"material": "amorphous Si₅₉Ta₂₃Sc₁₈ oxynitride with 25% N", "family": "silicate, aluminate and oxynitride glasses", "design": {"Al": 0, "Mg": 0, "Sr": 0, "La": 0, "Y": 0, "Sc": 18, "Ta": 23, "Ti": 0, "nitrogen": 25}, "nominal_atomic_percent": {"Si": 21.07, "Ta": 8.21, "Sc": 6.43, "O": 48.21, "N": 16.07}, "method": "One small cell of this glass, which a learned potential quenched from the melt. r²SCAN in the DFT code relaxed the atoms without spin, in a cell whose volume the potential had set, and HSE06 was run on the result. A gap lies between a cell's highest filled and lowest empty levels at Γ, so tail and defect states count. The formation energy is from the elements' crystals and O₂ and N₂ molecules, with no correction. The quench is many orders of magnitude faster than any real melt's, and the glass has no hydrogen or pores, so a deposited film may be denser or lighter. This composition may crystallise, unmix or lose nitrogen when it is really melted.", "check_against_measurements": "None of these values has been checked against measurements.", "atoms_in_the_cell": {"N": 13, "O": 39, "Sc": 6, "Si": 16, "Ta": 7}, "shows_crystalline_order": false, "formation_energy_ev_per_atom": -2.546, "r2scan_gap_ev": 3.232, "hse06_gap_ev": 4.174, "relaxation": {"converged": true, "steps": 21, "energy_change_ev": -0.579, "largest_force_left_ev_per_angstrom": 0.032}, "structure_from_the_learned_potential": {"cubic_cell_side_angstrom": 10.333, "positions_angstrom": {"N": [[1.757, 8.869, 7.817], [4.545, 9.183, 6.611], [4.973, 3.627, 9.59], [9.124, 6.078, 2.232], [9.702, 5.031, 10.021], [5.536, 9.963, 3.943], [0.884, 8.08, 3.317], [8.713, 3.339, 2.932], [2.665, 9.526, 4.691], [4.761, 10.086, 0.024], [6.862, 0.919, 1.539], [6.759, 7.943, 5.438], [2.897, 3.432, 7.211]], "O": [[8.117, 10.197, 6.283], [4.294, 1.332, 2.302], [9.854, 0.875, 2.77], [3.927, 1.397, 5.459], [7.933, 7.119, 10.305], [8.374, 2.426, 5.484], [9.263, 1.692, 7.838], [9.546, 8.007, 5.654], [6.532, 1.509, 9.132], [7.325, 9.515, 9.883], [5.074, 6.505, 7.32], [0.115, 4.102, 7.435], [5.933, 7.511, 2.611], [0.155, 0.783, 5.664], [1.879, 0.192, 2.459], [0.007, 5.699, 4.555], [8.107, 8.721, 3.355], [4.431, 6.998, 4.81], [4.976, 4.466, 2.09], [1.96, 9.651, 10.201], [6.4, 2.189, 3.81], [1.071, 3.33, 4.127], [8.019, 8.025, 7.817], [3.347, 8.655, 1.971], [4.805, 6.093, 0.075], [1.2, 4.952, 1.608], [5.514, 2.825, 7.009], [2.424, 2.075, 0.318], [9.841, 8.819, 9.535], [7.133, 4.759, 0.628], [2.177, 4.669, 9.531], [3.451, 1.138, 8.444], [9.42, 2.319, 0.106], [2.087, 6.339, 6.718], [7.513, 3.818, 8.394], [6.95, 4.628, 4.584], [4.044, 4.031, 4.962], [3.902, 7.967, 9.254], [1.355, 7.003, 9.948]], "Sc": [[4.868, 7.934, 0.865], [1.461, 8.11, 5.907], [1.125, 1.243, 4.077], [5.183, 5.303, 3.911], [1.492, 4.553, 6.036], [3.46, 6.197, 8.406]], "Si": [[8.109, 8.566, 6.29], [6.334, 0.392, 10.295], [7.585, 3.201, 4.283], [1.085, 8.549, 9.358], [5.479, 4.716, 0.595], [4.206, 10.121, 5.153], [0.985, 5.442, 0.045], [2.258, 9.021, 3.133], [8.3, 8.364, 9.361], [5.765, 1.014, 2.908], [4.128, 2.914, 6.111], [5.199, 7.569, 6.123], [6.511, 8.502, 3.784], [6.139, 2.955, 8.499], [9.072, 1.193, 6.306], [8.452, 5.739, 0.672]], "Ta": [[9.543, 7.429, 3.646], [10.302, 4.553, 3.04], [9.315, 3.423, 8.733], [3.171, 2.958, 9.079], [8.699, 1.782, 1.738], [3.144, 0.456, 0.988], [3.545, 9.562, 8.301]]}}, "structure_relaxed_by_dft": {"cubic_cell_side_angstrom": 10.333, "positions_angstrom": {"N": [[1.704, 8.95, 7.87], [4.551, 9.079, 6.674], [4.983, 3.631, 9.581], [9.097, 6.041, 2.316], [9.741, 4.989, 10.074], [5.559, 10.015, 4.011], [0.754, 8.311, 3.155], [9.098, 3.203, 3.139], [2.764, 9.241, 4.744], [4.625, 10.098, 10.316], [6.801, 0.686, 1.421], [6.813, 7.945, 5.425], [2.895, 3.434, 7.218]], "O": [[8.205, 10.133, 6.489], [4.35, 1.364, 2.255], [9.65, 0.689, 2.346], [3.901, 1.262, 5.584], [8.002, 7.079, 0.014], [8.202, 2.337, 5.626], [9.42, 1.722, 7.863], [9.6, 8.04, 5.621], [6.522, 1.46, 9.107], [7.094, 9.335, 9.646], [5.235, 6.462, 7.38], [10.329, 4.218, 7.401], [5.89, 7.684, 2.552], [0.054, 0.895, 5.464], [1.895, 0.444, 2.689], [0.219, 5.89, 4.527], [8.096, 8.794, 3.343], [4.566, 6.821, 4.852], [4.97, 4.423, 2.077], [1.856, 9.75, 10.269], [6.833, 2.107, 3.377], [1.207, 3.506, 4.209], [8.137, 7.825, 7.791], [3.266, 8.866, 1.988], [4.873, 6.114, 0.074], [1.323, 5.105, 1.622], [5.498, 2.738, 7.018], [2.368, 2.147, 0.35], [9.754, 8.914, 9.549], [7.167, 4.71, 0.689], [2.183, 4.706, 9.524], [3.437, 1.175, 8.471], [9.091, 2.385, 0.104], [2.211, 6.33, 6.8], [7.476, 3.812, 8.328], [7.024, 4.527, 4.506], [4.139, 3.821, 4.931], [3.835, 7.949, 9.252], [1.263, 7.09, 9.999]], "Sc": [[4.756, 7.981, 0.899], [1.511, 8.055, 6.011], [0.533, 1.609, 3.756], [5.198, 5.128, 3.942], [1.502, 4.586, 6.116], [3.663, 6.128, 8.433]], "Si": [[8.172, 8.513, 6.324], [6.248, 0.272, 10.191], [7.759, 3.149, 4.301], [1.012, 8.636, 9.418], [5.499, 4.722, 0.611], [4.203, 10.03, 5.205], [1.013, 5.506, 0.044], [2.182, 9.193, 3.185], [8.275, 8.292, 9.33], [5.794, 0.916, 2.815], [4.102, 2.79, 6.147], [5.277, 7.482, 6.14], [6.515, 8.548, 3.787], [6.123, 2.901, 8.485], [9.085, 1.163, 6.372], [8.487, 5.707, 0.729]], "Ta": [[9.526, 7.552, 3.626], [0.13, 4.713, 3.064], [9.26, 3.466, 8.707], [3.162, 2.968, 9.088], [8.435, 1.84, 1.738], [3.073, 0.522, 1.043], [3.527, 9.554, 8.319]]}}, "run_times": ["a learned potential's quench at 7 K/ps in LAMMPS, 4 melts to a run, 4 runs (398 to 403 atoms): 4,230 to 4,466 s each on 4 vCPUs (AMD EPYC).", "a learned potential's quench of 6 small cells in LAMMPS (78 atoms): 223 s on 4 vCPUs (AMD EPYC).", "r²SCAN relaxation, 6 runs (78 to 81 atoms): 32 to 181 s each on 16 vCPUs (AMD EPYC, Intel Xeon).", "r²SCAN single point, 6 runs (78 to 81 atoms): 5 to 14 s each on 16 vCPUs (AMD EPYC, Intel Xeon).", "HSE06 single point, 6 runs (78 to 81 atoms): 14 to 49 s each on 16 vCPUs (AMD EPYC, Intel Xeon)."]}